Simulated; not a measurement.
{"material": "P4/mmm CoPt(001) on I-42m Cu₂CdSiTe₄(001)", "family": "metals on semiconductors and insulators", "design": {"substrate": "Cu2CdSiTe4", "film": "CoPt", "fit": 1}, "method": "One abrupt interface between two stoichiometric slabs in vacuum, at 0 K, with the film strained to the substrate. Indices are on the axes of each space group's standard setting. Each crystal was relaxed beforehand in r²SCAN+rVV10 in VASP. The learned potential PET-MAD ranked its faces and endings, and with D3 chose the arrangement, and but for magnetic metals and some other magnets set the film's thinning and inner displacements and each slab's far face, which DFT holds as they are. r²SCAN+rVV10 in our DFT code (PAW, 480 eV, dipole correction) relaxed up to 6 Å on each side of the interface, and the same atoms of each slab alone, for up to three pairs of endings. The values are those of the pair with the highest work of separation less the cost of its two cuts, which is the potential's less what the bare slabs gain in DFT. Band edges are those of the unstrained bulk crystals in HSE06, plus any spin–orbit shift from r²SCAN in VASP, lined up by the atoms' potentials in each slab's middle, and followed to the interface along any field there.", "check_against_measurements": {"summary": "The barriers were compared with published measurements on 249 pairs, whatever face was measured and with a pair's two barriers related by its measured gap, and were 0.45 eV off for electrons and 0.53 for holes (root mean square), with the largest misses on wide gaps. Their differences between two substrates under one metal beat predicting none, though for electrons only narrowly without the gaps of over 5 eV, but those between two metals on one substrate didn't: they were 0.44 eV off against 0.38, though 70% of those measured at 0.2 eV or more had the right sign. The works were compared with those of 62 pairs, mostly from liquid drops on ceramics or glass and then raised by 28% (the median by which the solid metals' calculated surface energies exceed their liquids' measured surface tensions), and were 0.76 J/m² too high on average, most of all on nitrides, SiC and diamond, and their differences were worse than predicting none (1.04 against 0.54 J/m²). The dipole is unchecked. Where two metals' barriers were calculated to differ by 0.65 eV or more, the measured difference was typically a third of that, so a ranking of metals is the calculation's, and may not hold in real contacts. The 25 electron barriers that were calculated at 0.6 eV or less, with 1.5 eV or more for holes, were 0.5 eV too low on average. About a fifth of the library was added after this comparison: most of its magnets, ordered alloys and semimetals, every crystal of over 24 atoms, and those with Pr, Nd or a noble gas. Eleven electron barriers with those metals, seven of them Cr's, were then 0.77 eV off, or 0.43 without Cr on BN, which was 2.2 eV too low. Three more were stopped unfinished.", "properties": {"electron barrier": {"bar": "missed, with an error in a change of substrate of 0.63 eV, against a bar of 0.40 and 1.31 for predicting no change", "least_change_taken_as_resolved": "0.65 eV"}, "hole barrier": {"bar": "missed, with an error in a change of substrate of 0.80 eV, against a bar of 0.40 and 1.71 for predicting no change", "least_change_taken_as_resolved": "0.8 eV"}}, "failed": {"a barrier's change between two metals on one substrate": "an error of 0.44 eV, against a bar of 0.40 and 0.38 for predicting no change", "work of separation": "an error in a change of 1.04 J/m², against a bar of 0.45 and 0.54 for predicting no change"}}, "warnings": ["Nothing tests how far the two crystals would react in time, or whether this interface could be grown. Other faces, endings or oxygen contents can give very different values."], "caution": "Some of these results are doubtful; see the notes after them.", "substrate": {"formula": "Cu2CdSiTe4", "space_group": "I-42m", "lattice_lengths_A": [6.119, 6.119, 11.788], "face": "(001)", "cells_in_the_ending": 1, "outer_planes_before_relaxing": "Cu, Te₂ at 1.4 Å, CdSi at 2.9 Å (the cut goes through a plane of Cu₂, and leaves it partly filled, with Cu)", "on_the_relaxed_bare_face": "each element's outermost atom lies at a depth of 0.0 Å for Cu, 0.0 Å for Te, 1.6 Å for Cd and 1.7 Å for Si", "hse06_gap_eV": 1.14, "r2scan_rvv10_gap_without_spin_orbit_coupling_eV": 0.75, "spin_orbit_coupling_included": true, "bare_ionisation_energy_eV": 4.86, "bare_electron_affinity_eV": 3.72}, "film": {"formula": "CoPt", "space_group": "P4/mmm", "lattice_lengths_A": [2.672, 2.672, 3.711], "face": "(001)", "cells_in_the_ending": 1, "outer_planes_before_relaxing": "Co, Pt at 1.9 Å", "on_the_relaxed_bare_face": "each element's outermost atom lies at a depth of 0.0 Å for Co and 1.8 Å for Pt", "note": "The lattice lengths are the unstrained crystal's, and the bare levels the strained film's.", "bare_work_function_eV": 4.41}, "fit": "5 cells of CoPt(001) on 1 of Cu₂CdSiTe₄(001), with [2-10] along [100], in 37.4 Å² and 72 atoms; the film is strained by +2.4% and +2.4% in the plane and −2.7% along its normal", "values": {"electron_barrier_eV": 0.81, "hole_barrier_eV": 0.33, "work_of_separation_J_per_m2": 1.84, "shortest_distance_across_A": 2.49, "interface_dipole_eV": -0.11}, "standard_errors": {}, "definitions": {"electron_barrier_eV": "The substrate's conduction edge less the Fermi level.", "hole_barrier_eV": "The Fermi level less the substrate's valence edge.", "work_of_separation_J_per_m2": "The energy to part the interface into two relaxed slabs, with the film still strained.", "shortest_distance_across_A": "The shortest distance between an atom of the substrate and one of the film.", "interface_dipole_eV": "How far joining raises the film's levels against the substrate's, from where a common vacuum level puts them."}, "search": ["the learned potential PET-MAD, with D3's dispersion, relaxed 32 placings of 2 pairs of endings, and has a work of separation of 2.79 J/m² for this one", "Cu₂CdSiTe₄ ends, before relaxing and in one cell of its face, in Cu, Te₂ at 1.4 Å, CdSi at 2.9 Å (the cut goes through a plane of Cu₂, and leaves it partly filled, with Cu)", "CoPt ends, before relaxing and in one cell of its face, in Co, Pt at 1.9 Å", "the potential has no spin, and was given Ni in place of Co", "in the search, ferromagnetic CoPt kept its bulk's structure throughout"], "other_endings": ["in the same DFT with CoPt ending in Pt, Co at 1.9 Å, which ranks 0.23 J/m² behind: electron barrier 0.77 eV, hole barrier 0.37 eV, dipole +0.77 eV and work of separation 1.51 J/m², with a bare work function of 5.25 eV for CoPt and Pt–Te nearest across (its joined cell's furthest atom, of Cu, moved 2.01 Å; less sure, for a rearranged joined cell and a rearranged bare slab)"], "bonding": "shortest distance across 2.49 Å (Co–Te, the film's atom first); contacts within 1.17 times their covalent radii and 0.7 Å of both atoms' shortest: Co–Te 21.4 per nm² at 2.49–2.91 Å, Co–Cu 10.7 per nm² at 2.50–2.71 Å, Co–Cd 8.0 per nm² at 2.69–2.95 Å", "structure": {"cell_A": [[6.119, 0.0, 0.0], [0.0, 6.119, 0.0], [0.0, 0.0, 50.4]], "symbols": "Cu Te Te Cd Si Te Te Cu Cu Te Te Cd Si Te Te Cu Cu Te Te Cd Si Te Te Cu Cu Te Te Cd Si Te Te Cu Pt Co Pt Co Pt Co Pt Co Pt Co Pt Co Pt Co Pt Co Pt Co Pt Co Pt Co Pt Co Pt Co Pt Co Pt Co Pt Co Pt Co Pt Co Pt Co Pt Co", "substrate_atoms": 32, "positions_from_the_learned_potential_A": [[3.05, 0.03, 7.6], [1.2, 4.6, 7.6], [4.94, 1.54, 7.61], [3.05, 3.06, 9.14], [6.12, 0.0, 9.24], [4.69, 4.71, 10.81], [1.42, 1.41, 10.81], [6.12, 3.06, 12.16], [3.06, 6.12, 12.16], [4.46, 1.65, 13.52], [1.65, 4.46, 13.52], [6.12, 6.12, 15.11], [3.06, 3.06, 15.11], [1.65, 1.65, 16.7], [4.46, 4.46, 16.7], [3.06, 6.12, 18.06], [6.12, 3.06, 18.06], [1.4, 4.71, 19.41], [4.71, 1.4, 19.41], [3.06, 3.06, 21.0], [6.12, 6.12, 21.0], [4.71, 4.71, 22.59], [1.4, 1.4, 22.59], [6.12, 3.06, 23.95], [3.06, 6.12, 23.95], [4.47, 1.66, 25.41], [1.49, 4.6, 25.27], [4.88, 0.88, 28.13], [3.52, 3.8, 26.43], [0.37, 3.35, 28.57], [1.75, 0.0, 28.51], [4.01, 4.52, 28.53], [5.28, 0.99, 42.8], [5.89, 5.27, 40.99], [5.28, 0.99, 39.19], [5.89, 5.27, 37.38], [5.28, 0.99, 35.57], [5.89, 5.27, 33.77], [5.28, 0.99, 31.96], [5.89, 5.27, 30.16], [0.38, 3.44, 42.8], [0.99, 1.6, 40.99], [0.38, 3.44, 39.19], [0.99, 1.6, 37.38], [0.38, 3.44, 35.57], [0.99, 1.6, 33.77], [0.38, 3.44, 31.96], [0.99, 1.6, 30.16], [2.83, 2.21, 42.8], [3.44, 0.38, 40.99], [2.83, 2.21, 39.19], [3.44, 0.38, 37.38], [2.83, 2.21, 35.57], [3.44, 0.38, 33.77], [2.83, 2.21, 31.96], [3.44, 0.38, 30.16], [4.05, 4.66, 42.8], [4.67, 2.82, 40.99], [4.05, 4.66, 39.19], [4.67, 2.82, 37.38], [4.05, 4.66, 35.57], [4.67, 2.82, 33.77], [4.05, 4.66, 31.96], [4.67, 2.82, 30.16], [1.61, 5.88, 42.8], [2.22, 4.05, 40.99], [1.61, 5.88, 39.19], [2.22, 4.05, 37.38], [1.61, 5.88, 35.57], [2.22, 4.05, 33.77], [1.61, 5.88, 31.96], [2.22, 4.05, 30.16]], "relaxed_positions_A": [[3.05, 0.03, 7.6], [1.2, 4.6, 7.6], [4.94, 1.54, 7.61], [3.05, 3.06, 9.14], [6.12, 0.0, 9.24], [4.69, 4.71, 10.81], [1.42, 1.41, 10.81], [6.12, 3.06, 12.16], [3.06, 6.12, 12.16], [4.46, 1.65, 13.52], [1.65, 4.46, 13.52], [6.12, 6.12, 15.11], [3.06, 3.06, 15.11], [1.65, 1.65, 16.7], [4.46, 4.46, 16.7], [3.06, 6.12, 18.06], [6.12, 3.06, 18.06], [1.4, 4.71, 19.41], [4.71, 1.4, 19.41], [3.06, 3.06, 21.0], [6.12, 6.12, 21.0], [4.71, 4.71, 22.59], [1.4, 1.4, 22.59], [6.12, 3.06, 23.95], [3.06, 6.12, 23.95], [4.46, 1.67, 25.35], [1.5, 4.6, 25.24], [4.94, 0.82, 28.03], [3.43, 3.71, 26.48], [0.28, 3.34, 28.49], [1.92, 0.16, 28.43], [4.01, 4.49, 28.52], [5.28, 1.0, 42.86], [5.9, 5.28, 41.05], [5.28, 1.0, 39.24], [5.9, 5.28, 37.44], [5.28, 1.0, 35.63], [5.9, 5.26, 33.83], [5.29, 0.97, 32.07], [5.9, 5.34, 30.17], [0.39, 3.45, 42.86], [1.0, 1.61, 41.05], [0.39, 3.45, 39.24], [1.0, 1.61, 37.44], [0.39, 3.45, 35.63], [1.0, 1.65, 33.82], [0.37, 3.46, 32.02], [0.98, 1.62, 30.29], [2.84, 2.22, 42.86], [3.45, 0.39, 41.05], [2.84, 2.22, 39.24], [3.45, 0.39, 37.44], [2.84, 2.22, 35.63], [3.42, 0.38, 33.83], [2.83, 2.23, 31.98], [3.55, 0.39, 30.28], [4.06, 4.67, 42.86], [4.67, 2.83, 41.05], [4.06, 4.67, 39.24], [4.67, 2.83, 37.44], [4.06, 4.67, 35.63], [4.67, 2.82, 33.83], [4.05, 4.64, 31.97], [4.62, 2.72, 30.25], [1.61, 5.89, 42.86], [2.22, 4.06, 41.05], [1.61, 5.89, 39.24], [2.22, 4.06, 37.44], [1.61, 5.89, 35.63], [2.24, 4.07, 33.82], [1.62, 5.89, 32.03], [2.17, 4.11, 30.18]], "largest_force_eV_per_A": 0.054}, "notes_on_the_results": {"known_limit": "Against measurements of liquid metals on crystals with a gap, this method's works of separation did worse than predicting no change. They are those of ideal, clean faces, and can be many times the measured ones, above all on diamond, SiC and nitrides. Our DFT code often warns that a k-mesh, which is shifted off Γ, lacks the crystal's symmetry. For 107 bulk crystals with that warning, the HSE06 gaps were within 0.1 eV of VASP's. Its effect on the slabs is untested. ", "warnings": ["Cu₂CdSiTe₄'s bare levels, and so the dipole, are those of its partly filled plane, and may be far from a real surface's. So may the line-up, where the crystals hardly bond.", "The joined cell has rearranged, moving an atom of Te in Cu₂CdSiTe₄ by 3.1 Å, and another search could end elsewhere.", "Alone, the slab of Cu₂CdSiTe₄ has rearranged, moving an atom of Cu by 1.3 Å. Its bare levels are that slab's, and the work is measured against it."]}, "run_times": ["structure search with the learned potential PET-MAD and D3 (72 atoms): 219 s on 16 vCPUs (AMD EPYC).", "r²SCAN+rVV10 potentials and edges of a bulk crystal in our DFT code (8 atoms): 8 s on 16 vCPUs (AMD EPYC).", "HSE06 band edges of a bulk crystal in our DFT code (8 atoms): 15 s on 16 vCPUs (AMD EPYC).", "r²SCAN+rVV10 relaxation of a slab in our DFT code, 5 runs (32 to 72 atoms): 58 to 3,071 s each on 16 vCPUs (AMD EPYC).", "r²SCAN+rVV10 single point of a slab in our DFT code, 2 runs (72 atoms): 522 to 694 s each on 60 vCPUs (AMD EPYC, Intel Xeon).", "r²SCAN+rVV10 single point of a slab in our DFT code, 3 runs (32 to 40 atoms): 27 to 419 s each on 16 vCPUs (AMD EPYC).", "r²SCAN+rVV10 single point of a slab in our DFT code, with no result as it stopped with an error, 4 runs: 1,172 to 2,803 s each on 16 vCPUs (AMD EPYC, Intel Xeon)."]}